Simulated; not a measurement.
{"formula": "Pt3In2Si", "space_group": "Cmcm", "property": "orbital make-up of the electronic states", "method": {"name": "r²SCAN, with Löwdin's projections of the states", "program": "our DFT code", "known_error": "In our tests on 61 crystals, our DFT code and VASP agreed within 0.05 eV on a centre and 1 point on a share nine times in ten, but another choice of orbitals often changes a share by 10 to 60% of itself, and typically moves a centre by 0.1 eV, or by 0.3 for an early metal's d and 0.7 for a metal's p."}, "notes": ["Our DFT code projects the states on free atoms' orbitals, made orthogonal by Löwdin's method, and our own script averages over energy, so counts and shares are approximate.", "A shell's centre is the mean energy of the middle 80% of its filled states, over all its element's atoms, and its marks are the means around their 10% and 90% points. Its count includes its share of the bonds, so a formally empty shell has one too.", "Energies are from the Fermi level, and states are counted down to −12 eV, or −17 for In 5s, In 5p and Si 3p. A shell may have gaps between its marks, so its centre is a mean and needn't be a level. Weight in a distant band can pull a mark far out, and the centre too.", "Densities of states are of both spins, and are converged to about 5%, except beside narrow peaks and in dips. Those at the Fermi level are averaged over about 0.1 eV, so beside a steep edge they take in its tail.", "The rest of the states lies in shells that aren't named, such as most elements' outer s, or in no orbital, as between the atoms. Most metals' empty p shells aren't projected on, so their neighbours' counts and shares take in part of that weight.", "These states are calculated without spin–orbit coupling, which would split In 5p and Pt 5d."], "structure": {"cell": {"a": 11.822, "b": 6.739, "c": 5.516}, "sites": [["Pt", "4a", 0, 0, 0], ["Pt", "8e", 0.3715, 0, 0], ["In", "8g", 0.1843, 0.1546, 0.25], ["Si", "4c", 0, 0.6965, 0.25]], "relaxed_in": "r²SCAN", "starting_structure": "a guess, made by putting other elements into another crystal's structure, and relaxing or resizing it with learned potentials"}, "values": {"filled_shells": {"Pt 5d": {"electrons_per_atom": 9.0, "centre_eV": -3.91, "lower_mark_eV": -6.0, "upper_mark_eV": -2.2}, "In 5s": {"electrons_per_atom": 1.2, "centre_eV": -5.95, "lower_mark_eV": -8.5, "upper_mark_eV": -1.5}, "In 5p": {"electrons_per_atom": 1.9, "centre_eV": -4.04, "lower_mark_eV": -8.2, "upper_mark_eV": -0.7}, "Si 3p": {"electrons_per_atom": 2.7, "centre_eV": -4.69, "lower_mark_eV": -7.5, "upper_mark_eV": -1.0}}, "states_at_the_fermi_level_per_eV_per_atom": 0.29, "mean_states_per_eV_per_atom_in_ranges_from_the_fermi_level": {"−1.5 to 0 eV": 0.28, "−0.3 to 0 eV": 0.31, "0 to 0.3 eV": 0.31, "0 to 1.5 eV": 0.34}, "shares_at_the_fermi_level_percent": {"In 5p": 34, "Pt 5d": 31, "Si 3p": 15, "In 5s": 7, "the rest": 13}, "states_at_the_fermi_level_per_eV_per_atom_of_its_element": {"Pt 5d": 0.18, "In 5s": 0.062, "In 5p": 0.29, "Si 3p": 0.27}}, "ground_state": {"method": "r²SCAN", "program": "our DFT code", "energy_above_hull_meV_per_atom": 0, "magnetic_order": "none"}, "notes_on_the_results": {"notes": ["Within 1.5 eV of the Fermi level the density of states, per eV and atom and averaged over about 0.1 eV, is highest (0.48) at +1.20 eV. Within 1.5 eV of the Fermi level it is lowest (0.23) at −1.25 eV."]}, "run_times": {"this_property": ["Our DFT code, r²SCAN single point with density of states (12 atoms, 252 k-points, 1,452-point k-mesh for the density of states): 36 s on 16 vCPUs (AMD EPYC)."]}}